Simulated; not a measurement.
{"series": "Solutes and the host's own atoms diffusing along the coincidence interface of Mo(110) with β-Si3N4(0001)", "what_changes": "the moving element", "about": "These values are gathered from the members' own records, and the series may have further members that aren't given here. A pair of members is compared in the methods that have both. The methods disagree on it if two put it in opposite orders, each by more than any stated margin, and it's otherwise too close to tell if one is within that margin. Signs are counted likewise. A percentage is null where the mean size is within the margin. Agreement between methods doesn't show that they're right.", "quantities": [{"quantity": "activation energy in the easiest direction, in eV"}, {"quantity": "segregation energy of the lowest state, in eV (negative where it's bound)", "methods_and_checks": [{"for": ["H", "N", "Na", "Si", "P", "Ar", "Ca", "Ti", "Cu", "Ga", "Ge", "Y", "Zr", "Nb", "Ru", "Rh", "Pd", "Ag", "In", "Sn", "Sb", "La", "Hf", "Ta", "W", "Re", "Ir", "Pt", "Au"], "about": "r²SCAN forms and saddles in the DFT code, from a learned potential's search, with the other methods as single points on those structures, scaled to their own lattices. They're at 0 K, with one defect in a small periodic cell. Each activation energy counts from the lowest state in its own cell, so an interface that binds the mover can have a higher one than the crystal and still carry more. H, B, C, N and O were made to travel only as interstitials. Guests weren't tried inside the liner or cap. This sort missed its lab check, of activation energies along wires' interfaces. Differences between liners or caps were off by 0.39 eV, or 128% of their measured size. Real liners and caps are often amorphous, and ours are crystals."}, {"for": ["Fe"], "about": "r²SCAN forms and saddles in the DFT code, from a learned potential's search, with the other methods as single points on those structures, scaled to their own lattices. They're at 0 K, with one defect in a small periodic cell. Each activation energy counts from the lowest state in its own cell, so an interface that binds the mover can have a higher one than the crystal and still carry more. H, B, C, N and O were made to travel only as interstitials. Guests weren't tried inside the liner or cap. This sort missed its lab check, of activation energies along wires' interfaces. Differences between liners or caps were off by 0.39 eV, or 128% of their measured size. Real liners and caps are often amorphous, and ours are crystals."}], "agreement": {"margin": 0.05, "PBEsol against r²SCAN": {"on_each_pair's_order": {"agree": 408, "disagree": 4, "too_close_to_tell": 23}, "mean_difference": 0.134, "mean_absolute_difference_as_percent_of_the_mean_size": 9.8}, "RPBE against r²SCAN": {"on_each_pair's_order": {"agree": 406, "disagree": 1, "too_close_to_tell": 28}, "mean_difference": 0.107, "mean_absolute_difference_as_percent_of_the_mean_size": 7.7}}}, {"quantity": "activation energy in the easiest direction less the perfect crystal's, in eV"}, {"quantity": "activation energy of that mover's dilute flux in the easiest direction less the perfect crystal's, in eV (with the segregation energy counted)"}]}